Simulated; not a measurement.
{"material": "Fm-3m PbSe(110) on R-3c LaAlO₃(11-20)", "family": "junctions of semiconductors and insulators", "design": {"substrate": "LaAlO3", "film": "PbSe", "fit": 1}, "method": "One abrupt interface between two stoichiometric slabs in vacuum, at 0 K, with the film strained to the substrate. Indices are on the axes of each space group's standard setting. Each crystal was relaxed beforehand in r²SCAN+rVV10 in VASP. The learned potential PET-MAD ranked its faces and endings, and with D3 chose the arrangement, and but for magnetic metals and some other magnets set the film's thinning and inner displacements and each slab's far face, which DFT holds as they are. r²SCAN+rVV10 in our DFT code (PAW, 480 eV, dipole correction) relaxed up to 6 Å on each side of the interface, and the same atoms of each slab alone, for up to three pairs of endings. The values are those of the pair with the highest work of separation less the cost of its two cuts, which is the potential's less what the bare slabs gain in DFT. Band edges are those of the unstrained bulk crystals in HSE06, plus any spin–orbit shift, lined up by the atoms' potentials in each slab's middle, and followed to the interface along any field there. The spin–orbit shifts of PbSe are HSE06's own, on that build. They're how far the whole zone's edges move, against the mean potential, when the coupling is turned on. The spin–orbit shifts of LaAlO₃ are from r²SCAN in VASP. For LaAlO₃, VASP's first run ended with a residual of over 0.02 in its density, so the shifts are a second's, which left the kinetic energy's density unmixed.", "check_against_measurements": {"summary": "The valence offsets were compared with published measurements on 103 pairs, whatever face was measured, and the conduction offsets on 40, many of them derived from measured gaps. They were 0.91 and 0.93 eV off (root mean square). Half of the valence offsets were within 0.38 eV, but 19 missed by over 1 eV, and the worst by 3.9 eV. Sorted afterwards, those with a face that is said to be made neutral by a partly filled plane, or with a warning of a field, did no better than predicting no change, and those with a gap of over 6 eV were about 1.2 eV off. The work and the dipole are unchecked. About a fifth of the library was added after this comparison: most of its magnets, ordered alloys and semimetals, every crystal of over 24 atoms, and those with Pr, Nd or a noble gas.", "properties": {"valence offset": {"bar": "missed, with a mean error in a change of 0.92 eV, against a bar of 0.35 and 1.76 for predicting no change", "least_change_taken_as_resolved": "0.95 eV"}, "conduction offset": {"bar": "missed, with a mean error in a change of 0.70 eV, against a bar of 0.35 and 1.42 for predicting no change", "least_change_taken_as_resolved": "0.95 eV"}}}, "known_limit": "Our DFT code often warns that a k-mesh, which is shifted off Γ, lacks the crystal's symmetry. For 107 bulk crystals with that warning, the HSE06 gaps were within 0.1 eV of VASP's. Its effect on the slabs is untested.", "warnings": ["Nothing tests how far the two crystals would react in time, or whether this interface could be grown. Other faces, endings or oxygen contents can give very different values."], "caution": "Some of these results are doubtful; see the notes after them.", "substrate": {"formula": "LaAlO3", "space_group": "R-3c", "lattice_lengths_A": [5.35, 5.35, 13.066], "face": "(11-20)", "cells_in_the_ending": 1, "outer_planes_before_relaxing": "O₂, La₂Al₂O at 1.2 Å, O at 1.4 Å, O₄ at 2.6 Å (the cut goes through a plane of O₄, and leaves it partly filled, with O₂)", "on_the_relaxed_bare_face": "each element's outermost atom lies at a depth of 0.0 Å for O, 0.9 Å for La and 1.1 Å for Al", "hse06_gap_eV": 5.29, "r2scan_rvv10_gap_without_spin_orbit_coupling_eV": 4.34, "spin_orbit_coupling_included": true, "bare_ionisation_energy_eV": 7.59, "bare_electron_affinity_eV": 2.3}, "film": {"formula": "PbSe", "space_group": "Fm-3m", "lattice_lengths_A": [6.145, 6.145, 6.145], "face": "(110)", "cells_in_the_ending": 1, "outer_planes_before_relaxing": "PbSe, PbSe at 2.2 Å", "on_the_relaxed_bare_face": "each element's outermost atom lies at a depth of 0.0 Å for Se and 0.0 Å for Pb", "note": "The lattice lengths are the unstrained crystal's, and the bare levels the strained film's.", "hse06_gap_eV": 0.15, "r2scan_rvv10_gap_without_spin_orbit_coupling_eV": 0.57, "spin_orbit_coupling_included": true, "bare_ionisation_energy_eV": 4.61, "bare_electron_affinity_eV": 4.46}, "fit": "3 cells of PbSe(110) on 2 of LaAlO₃(11-20), with [1-1-2] along [2-201], in 80.7 Å² and 206 atoms; the film is strained by +0.5% and +0.2% in the plane and −0.3% along its normal", "values": {"valence_offset_eV": 2.74, "conduction_offset_eV": -2.4, "work_of_separation_J_per_m2": 0.62, "shortest_distance_across_A": 2.47, "interface_dipole_eV": -0.24, "alignment": "straddling (type I), with the lower conduction edge in PbSe and the higher valence edge in PbSe"}, "standard_errors": {}, "definitions": {"valence_offset_eV": "The film's valence edge less the substrate's.", "conduction_offset_eV": "The film's conduction edge less the substrate's.", "work_of_separation_J_per_m2": "The energy to part the interface into two relaxed slabs, with the film still strained.", "shortest_distance_across_A": "The shortest distance between an atom of the substrate and one of the film.", "interface_dipole_eV": "How far joining raises the film's levels against the substrate's, from where a common vacuum level puts them."}, "search": ["the learned potential PET-MAD, with D3's dispersion, relaxed 30 placings of 3 pairs of endings, and has a work of separation of 0.68 J/m² for this one", "LaAlO₃ ends, before relaxing and in one cell of its face, in O₂, La₂Al₂O at 1.2 Å, O at 1.4 Å, O₄ at 2.6 Å (the cut goes through a plane of O₄, and leaves it partly filled, with O₂)", "PbSe ends, before relaxing and in one cell of its face, in PbSe, PbSe at 2.2 Å"], "other_endings": ["in the same DFT with LaAlO₃ ending in O₂, La₂Al₂O at 1.4 Å, O at 1.6 Å, O₄ at 2.8 Å (the cut goes through a plane of O₄, and leaves it partly filled, with O₂), which ranks 0.09 J/m² behind: valence offset +2.74 eV, conduction offset −2.40 eV, dipole −0.34 eV and work of separation 0.63 J/m², with a bare ionisation energy of 7.69 eV for LaAlO₃ and Pb–O nearest across (its joined cell's furthest atom, of O, moved 0.64 Å)", "in the same DFT with LaAlO₃ ending in O₂, La₂Al₂O at 1.4 Å, O at 1.6 Å, O₄ at 2.8 Å (the cut goes through a plane of O₄, and leaves it partly filled, with O₂), which ranks 0.18 J/m² behind: valence offset +2.74 eV, conduction offset −2.40 eV, dipole −0.14 eV and work of separation 0.59 J/m², with a bare ionisation energy of 7.48 eV for LaAlO₃ and Pb–O nearest across (its joined cell's furthest atom, of Se, moved 1.08 Å)"], "bonding": "shortest distance across 2.47 Å (Pb–O, the film's atom first); contacts within 1.17 times their covalent radii and 0.7 Å of both atoms' shortest: Pb–O 1.2 per nm² at 2.47 Å, Se–La 5.0 per nm² at 3.16–3.71 Å", "structure": {"cell_A": [[-0.02, 7.558, 0.0], [-10.679, 0.0, 0.0], [0.0, 0.0, 56.0]], "symbols": "O O O La La Al Al O O O O O O La La Al Al O O O O O O La La Al Al O O O O O O La La Al Al O O O O O O La La Al Al O O O O O O La La Al Al O O O O O O La La Al Al O O O O O O La La Al Al O O O O O O La La Al Al O O O O O O La La Al Al O O O O O O La La Al Al O O O O O O La La Al Al O O O O O O La La Al Al O O O O O O La La Al Al O O O Pb Se Pb Se Pb Se Pb Se Pb Se Pb Se Pb Se Pb Se Pb Se Pb Se Pb Se Pb Se Pb Se Pb Se Pb Se Pb Se Pb Se Pb Se Pb Se Pb Se Pb Se Pb Se Pb Se Pb Se Pb Se Pb Se Pb Se Pb Se Pb Se Pb Se Pb Se Pb Se Pb Se", "substrate_atoms": 140, "positions_from_the_learned_potential_A": [[-3.68, 3.76, 7.2], [-1.68, 0.02, 7.2], [-10.69, 5.67, 8.11], [-2.69, 5.67, 8.12], [-2.68, 1.89, 8.17], [-0.23, 7.54, 8.29], [-10.48, 3.8, 8.29], [-10.68, 1.89, 8.23], [-1.45, 3.82, 9.3], [-3.92, 7.51, 9.31], [-1.21, 7.5, 9.8], [-4.16, 3.83, 9.8], [-2.67, 1.89, 10.79], [-10.68, 1.89, 10.89], [-10.69, 5.67, 10.91], [-2.68, 3.77, 10.89], [-2.67, 0.01, 10.89], [-2.69, 5.67, 10.98], [-4.12, 0.08, 12.11], [-1.23, 3.7, 12.1], [-3.88, 3.69, 12.37], [-1.47, 0.09, 12.37], [-0.02, 5.67, 13.42], [-2.68, 5.67, 13.57], [-2.67, 1.89, 13.57], [-0.02, 7.56, 13.57], [-0.01, 3.78, 13.57], [-0.01, 1.89, 13.72], [-1.42, 3.89, 14.83], [-3.95, 7.45, 14.83], [-1.28, 7.45, 14.98], [-4.09, 3.89, 14.98], [-2.67, 1.89, 16.09], [-0.01, 1.89, 16.24], [-0.02, 5.67, 16.24], [-2.68, 3.78, 16.24], [-2.69, 7.56, 16.24], [-2.68, 5.67, 16.39], [-4.08, 0.11, 17.5], [-1.27, 3.67, 17.5], [-3.94, 3.67, 17.65], [-1.41, 0.11, 17.65], [-0.02, 5.67, 18.77], [-2.68, 5.67, 18.92], [-2.67, 1.89, 18.92], [-0.02, 7.56, 18.92], [-0.01, 3.78, 18.92], [-0.01, 1.89, 19.07], [-1.47, 3.87, 20.12], [-3.91, 7.47, 20.14], [-1.24, 7.48, 20.4], [-4.13, 3.86, 20.4], [-2.68, 1.89, 21.49], [-0.03, 1.91, 21.55], [-10.68, 5.67, 21.56], [-2.68, 3.77, 21.59], [-2.68, 0.0, 21.63], [-2.7, 5.67, 21.72], [-4.14, 0.03, 22.74], [-1.21, 3.77, 22.68], [-3.88, 3.69, 23.25], [-1.5, 0.06, 23.24], [-10.67, 5.7, 24.2], [-2.68, 5.61, 24.25], [-2.62, 1.93, 24.61], [-5.19, 7.53, 24.2], [-0.16, 3.8, 24.12], [-5.36, 1.82, 24.42], [-1.51, 3.87, 25.31], [-3.8, 7.49, 25.43], [-9.02, 3.76, 7.2], [-7.02, 0.02, 7.2], [-5.35, 5.67, 8.11], [-8.03, 5.67, 8.12], [-8.02, 1.89, 8.17], [-5.57, 7.54, 8.29], [-5.14, 3.8, 8.29], [-5.34, 1.89, 8.23], [-6.79, 3.82, 9.3], [-9.26, 7.51, 9.31], [-6.55, 7.5, 9.8], [-9.5, 3.83, 9.8], [-8.01, 1.89, 10.79], [-5.34, 1.89, 10.89], [-5.35, 5.67, 10.91], [-8.02, 3.77, 10.89], [-8.01, 0.01, 10.89], [-8.03, 5.67, 10.98], [-9.46, 0.08, 12.11], [-6.57, 3.7, 12.1], [-9.22, 3.69, 12.37], [-6.81, 0.09, 12.37], [-5.35, 5.67, 13.42], [-8.02, 5.67, 13.57], [-8.01, 1.89, 13.57], [-5.36, 7.56, 13.57], [-5.35, 3.78, 13.57], [-5.34, 1.89, 13.72], [-6.76, 3.89, 14.83], [-9.29, 7.45, 14.83], [-6.62, 7.45, 14.98], [-9.43, 3.89, 14.98], [-8.01, 1.89, 16.09], [-5.34, 1.89, 16.24], [-5.35, 5.67, 16.24], [-8.02, 3.78, 16.24], [-8.03, 7.56, 16.24], [-8.02, 5.67, 16.39], [-9.42, 0.11, 17.5], [-6.61, 3.67, 17.5], [-9.28, 3.67, 17.65], [-6.75, 0.11, 17.65], [-5.35, 5.67, 18.77], [-8.02, 5.67, 18.92], [-8.01, 1.89, 18.92], [-5.36, 7.56, 18.92], [-5.35, 3.78, 18.92], [-5.34, 1.89, 19.07], [-6.8, 3.86, 20.13], [-9.23, 7.47, 20.09], [-6.58, 7.49, 20.38], [-9.46, 3.85, 20.37], [-8.02, 1.89, 21.52], [-5.33, 1.88, 21.58], [-5.37, 5.67, 21.6], [-8.0, 3.8, 21.59], [-8.04, 7.54, 21.57], [-8.0, 5.67, 21.67], [-9.53, 0.05, 22.62], [-6.53, 3.7, 22.74], [-9.23, 3.8, 23.13], [-6.79, 0.02, 23.15], [-5.41, 5.66, 24.24], [-8.02, 5.7, 24.38], [-8.07, 1.88, 24.18], [-10.52, 0.04, 24.14], [-5.52, 3.74, 24.27], [-10.67, 1.94, 24.22], [-7.03, 3.65, 25.36], [-9.05, 0.06, 25.18], [-9.61, 3.97, 48.77], [-7.99, 6.26, 48.8], [-9.7, 0.04, 46.87], [-0.82, 5.06, 46.86], [-9.72, 3.81, 44.48], [-7.91, 6.36, 44.47], [-9.69, 0.04, 42.4], [-0.81, 5.08, 42.4], [-9.7, 3.82, 40.24], [-7.93, 6.34, 40.24], [-9.69, 0.04, 38.07], [-0.81, 5.08, 38.07], [-9.7, 3.82, 35.91], [-7.93, 6.34, 35.91], [-9.69, 0.04, 33.74], [-0.81, 5.08, 33.74], [-9.72, 3.85, 31.58], [-7.9, 6.3, 31.58], [-9.69, 0.04, 29.27], [-0.75, 5.01, 29.37], [-9.74, 3.94, 27.4], [-7.91, 6.2, 27.51], [-2.49, 6.48, 48.77], [-0.86, 1.22, 48.8], [-2.59, 2.56, 46.87], [-4.37, 0.02, 46.86], [-2.6, 6.33, 44.48], [-0.78, 1.32, 44.47], [-2.58, 2.56, 42.4], [-4.35, 0.04, 42.4], [-2.59, 6.34, 40.24], [-0.8, 1.3, 40.24], [-2.58, 2.56, 38.07], [-4.35, 0.04, 38.07], [-2.59, 6.34, 35.91], [-0.8, 1.3, 35.91], [-2.58, 2.56, 33.74], [-4.35, 0.04, 33.74], [-2.61, 6.4, 31.65], [-0.84, 1.29, 31.62], [-2.57, 2.58, 29.28], [-4.52, 0.17, 29.37], [-2.82, 6.62, 27.49], [-0.93, 1.17, 27.32], [-6.04, 1.45, 48.77], [-4.43, 3.74, 48.8], [-6.15, 5.08, 46.87], [-7.93, 2.54, 46.86], [-6.15, 1.29, 44.48], [-4.35, 3.84, 44.47], [-6.14, 5.08, 42.4], [-7.92, 2.56, 42.4], [-6.13, 1.3, 40.24], [-4.36, 3.82, 40.24], [-6.14, 5.08, 38.07], [-7.92, 2.56, 38.07], [-6.13, 1.3, 35.91], [-4.36, 3.82, 35.91], [-6.14, 5.08, 33.74], [-7.92, 2.56, 33.74], [-6.16, 1.38, 31.64], [-4.34, 3.79, 31.71], [-6.17, 5.11, 29.37], [-7.98, 2.6, 29.28], [-6.11, 1.83, 27.06], [-4.21, 3.77, 27.03]], "relaxed_positions_A": [[-3.68, 3.76, 7.2], [-1.68, 0.02, 7.2], [-10.69, 5.67, 8.11], [-2.69, 5.67, 8.12], [-2.68, 1.89, 8.17], [-0.23, 7.54, 8.29], [-10.48, 3.8, 8.29], [-10.68, 1.89, 8.23], [-1.45, 3.82, 9.3], [-3.92, 7.51, 9.31], [-1.21, 7.5, 9.8], [-4.16, 3.83, 9.8], [-2.67, 1.89, 10.79], [-10.68, 1.89, 10.89], [-10.69, 5.67, 10.91], [-2.68, 3.77, 10.89], [-2.67, 0.01, 10.89], [-2.69, 5.67, 10.98], [-4.12, 0.08, 12.11], [-1.23, 3.7, 12.1], [-3.88, 3.69, 12.37], [-1.47, 0.09, 12.37], [-0.02, 5.67, 13.42], [-2.68, 5.67, 13.57], [-2.67, 1.89, 13.57], [-0.02, 7.56, 13.57], [-0.01, 3.78, 13.57], [-0.01, 1.89, 13.72], [-1.42, 3.89, 14.83], [-3.95, 7.45, 14.83], [-1.28, 7.45, 14.98], [-4.09, 3.89, 14.98], [-2.67, 1.89, 16.09], [-0.01, 1.89, 16.24], [-0.02, 5.67, 16.24], [-2.68, 3.78, 16.24], [-2.69, 7.56, 16.24], [-2.68, 5.67, 16.39], [-4.08, 0.11, 17.5], [-1.27, 3.67, 17.5], [-3.94, 3.67, 17.65], [-1.41, 0.11, 17.65], [-0.02, 5.67, 18.77], [-2.68, 5.67, 18.92], [-2.67, 1.89, 18.92], [-0.02, 7.56, 18.92], [-0.01, 3.78, 18.92], [-0.01, 1.89, 19.07], [-1.48, 3.87, 20.11], [-3.9, 7.47, 20.14], [-1.24, 7.48, 20.41], [-4.14, 3.86, 20.41], [-2.68, 1.89, 21.5], [-0.04, 1.9, 21.57], [-10.68, 5.67, 21.58], [-2.68, 3.78, 21.6], [-2.68, 0.0, 21.63], [-2.7, 5.67, 21.73], [-4.14, 0.03, 22.74], [-1.21, 3.77, 22.68], [-3.88, 3.7, 23.25], [-1.49, 0.06, 23.25], [-10.67, 5.7, 24.22], [-2.67, 5.62, 24.28], [-2.63, 1.93, 24.62], [-5.18, 7.54, 24.21], [-0.16, 3.8, 24.13], [-5.36, 1.83, 24.41], [-1.51, 3.88, 25.31], [-3.8, 7.49, 25.44], [-9.02, 3.76, 7.2], [-7.02, 0.02, 7.2], [-5.35, 5.67, 8.11], [-8.03, 5.67, 8.12], [-8.02, 1.89, 8.17], [-5.57, 7.54, 8.29], [-5.14, 3.8, 8.29], [-5.34, 1.89, 8.23], [-6.79, 3.82, 9.3], [-9.26, 7.51, 9.31], [-6.55, 7.5, 9.8], [-9.5, 3.83, 9.8], [-8.01, 1.89, 10.79], [-5.34, 1.89, 10.89], [-5.35, 5.67, 10.91], [-8.02, 3.77, 10.89], [-8.01, 0.01, 10.89], [-8.03, 5.67, 10.98], [-9.46, 0.08, 12.11], [-6.57, 3.7, 12.1], [-9.22, 3.69, 12.37], [-6.81, 0.09, 12.37], [-5.35, 5.67, 13.42], [-8.02, 5.67, 13.57], [-8.01, 1.89, 13.57], [-5.36, 7.56, 13.57], [-5.35, 3.78, 13.57], [-5.34, 1.89, 13.72], [-6.76, 3.89, 14.83], [-9.29, 7.45, 14.83], [-6.62, 7.45, 14.98], [-9.43, 3.89, 14.98], [-8.01, 1.89, 16.09], [-5.34, 1.89, 16.24], [-5.35, 5.67, 16.24], [-8.02, 3.78, 16.24], [-8.03, 7.56, 16.24], [-8.02, 5.67, 16.39], [-9.42, 0.11, 17.5], [-6.61, 3.67, 17.5], [-9.28, 3.67, 17.65], [-6.75, 0.11, 17.65], [-5.35, 5.67, 18.77], [-8.02, 5.67, 18.92], [-8.01, 1.89, 18.92], [-5.36, 7.56, 18.92], [-5.35, 3.78, 18.92], [-5.34, 1.89, 19.07], [-6.8, 3.86, 20.13], [-9.22, 7.47, 20.09], [-6.57, 7.49, 20.39], [-9.46, 3.86, 20.38], [-8.02, 1.89, 21.53], [-5.32, 1.89, 21.6], [-5.37, 5.67, 21.61], [-8.0, 3.8, 21.6], [-8.04, 7.54, 21.58], [-8.01, 5.67, 21.68], [-9.53, 0.05, 22.63], [-6.52, 3.71, 22.74], [-9.23, 3.81, 23.14], [-6.79, 0.02, 23.16], [-5.4, 5.66, 24.25], [-8.02, 5.69, 24.4], [-8.06, 1.88, 24.2], [-10.51, 0.04, 24.16], [-5.53, 3.75, 24.28], [-10.67, 1.94, 24.22], [-7.04, 3.66, 25.36], [-9.03, 0.07, 25.19], [-9.62, 3.94, 48.76], [-8.01, 6.23, 48.79], [-9.71, 0.02, 46.86], [-0.83, 5.04, 46.84], [-9.73, 3.78, 44.47], [-7.93, 6.34, 44.46], [-9.7, 0.02, 42.39], [-0.82, 5.06, 42.39], [-9.71, 3.8, 40.23], [-7.94, 6.32, 40.23], [-9.7, 0.02, 38.06], [-0.82, 5.06, 38.06], [-9.71, 3.8, 35.89], [-7.94, 6.32, 35.89], [-9.7, 0.02, 33.73], [-0.82, 5.06, 33.73], [-9.72, 3.84, 31.61], [-7.91, 6.28, 31.59], [-9.7, 0.02, 29.28], [-0.75, 4.98, 29.38], [-9.72, 3.93, 27.41], [-7.92, 6.18, 27.52], [-2.51, 6.46, 48.76], [-0.87, 1.19, 48.79], [-2.6, 2.54, 46.86], [-4.38, 0.0, 46.84], [-2.62, 6.3, 44.47], [-0.79, 1.3, 44.46], [-2.59, 2.54, 42.39], [-4.36, 0.02, 42.39], [-2.6, 6.32, 40.23], [-0.81, 1.28, 40.23], [-2.59, 2.54, 38.06], [-4.36, 0.02, 38.06], [-2.6, 6.32, 35.89], [-0.81, 1.28, 35.89], [-2.59, 2.54, 33.73], [-4.36, 0.02, 33.73], [-2.61, 6.38, 31.66], [-0.84, 1.25, 31.62], [-2.55, 2.55, 29.26], [-4.55, 0.15, 29.36], [-2.83, 6.58, 27.53], [-0.92, 1.1, 27.27], [-6.05, 1.42, 48.76], [-4.44, 3.71, 48.79], [-6.17, 5.06, 46.86], [-7.95, 2.52, 46.84], [-6.16, 1.26, 44.47], [-4.36, 3.82, 44.46], [-6.16, 5.06, 42.39], [-7.93, 2.54, 42.39], [-6.15, 1.28, 40.23], [-4.37, 3.8, 40.23], [-6.16, 5.06, 38.06], [-7.93, 2.54, 38.06], [-6.15, 1.28, 35.89], [-4.37, 3.8, 35.89], [-6.16, 5.06, 33.73], [-7.93, 2.54, 33.73], [-6.15, 1.37, 31.66], [-4.35, 3.75, 31.66], [-6.16, 5.1, 29.38], [-7.98, 2.56, 29.3], [-6.12, 1.76, 27.11], [-4.23, 3.72, 27.06]], "largest_force_eV_per_A": 0.045}, "notes_on_the_results": {"warnings": ["LaAlO₃'s bare levels, and so the dipole, are those of its partly filled plane, and may be far from a real surface's. So may the line-up, where the crystals hardly bond.", "Spin–orbit coupling may close or invert PbSe's gap, so its edges may be out by a few tenths of an eV.", "The comparison with measurements had no search of the whole zone, and took every spin–orbit shift from r²SCAN, so it doesn't test how the edges of LaAlO₃ and PbSe are found here."]}, "run_times": ["structure search with the learned potential PET-MAD and D3 (206 atoms): 413 s on 16 vCPUs (Intel Xeon).", "r²SCAN+rVV10 potentials and edges of a bulk crystal in our DFT code, 2 runs (2 to 10 atoms): 4 to 9 s each on 16 vCPUs (AMD EPYC, Intel Xeon).", "HSE06 band edges of a bulk crystal in our DFT code, 2 runs (2 to 10 atoms): 6 s each on 16 vCPUs (AMD EPYC).", "r²SCAN+rVV10 relaxation of a slab in our DFT code, 7 runs (66 to 206 atoms): 30 to 1,318 s each on 16 vCPUs (AMD EPYC, Intel Xeon).", "r²SCAN+rVV10 single point of a slab in our DFT code, 7 runs (66 to 206 atoms): 39 to 943 s each on 16 vCPUs (AMD EPYC, Intel Xeon).", "HSE06 band edges of LaAlO₃, at listed points and over the zone, in our DFT code (10 atoms): 15 s on 16 vCPUs (AMD EPYC).", "HSE06 band edges of PbSe, at listed points and over the zone, in our DFT code (2 atoms): 9 s on 16 vCPUs (Intel Xeon).", "HSE06 band edges of PbSe over the zone, without and with spin–orbit coupling, each started from r²SCAN, in our DFT code (2 atoms): 41 s on 16 vCPUs (Intel Xeon)."]}